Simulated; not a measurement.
{"formula": "Li3LuBr6", "space_group": "C2/c", "property": "effective masses", "method": {"name": "r²SCAN+rVV10 without spin–orbit coupling or phonons, as the bare bands' conductivity masses, averaged over each edge's carriers at 300 K", "program": "The DFT code and BoltzTraP2 26.3.1", "known_error": "In our tests against HSE06 with spin–orbit coupling, r²SCAN's mean masses were 8% off for the electrons of 12 semiconductors and 13% off for the holes of nine, which were mostly too light."}, "notes": ["A carrier's mass is the harmonic mean over directions.", "The distance to the next band is the least at one k-point, among the states within 0.1 eV of the edge.", "Coordinates of k are in the reciprocal axes of the conventional cell.", "The remaining notes are on the crystal's structure and ground state.", "The gap of a halide in r²SCAN+rVV10 is typically 25 to 35% too narrow, by our tests."], "values": {"electron_mass_mₑ": 1.2, "electron_masses_by_direction_mₑ": {"at 5° from a": 1.1, "along b": 1.2, "at 5° from the normal to the ab plane": 1.3}, "electron_density_of_states_mass_mₑ": 2.4, "effective_density_of_conduction_states_at_300_K_per_cm3": 9.3e+19, "conduction_bottom_at": "zone-boundary point k = (0.5, 0.5, −0.5)", "distance_to_the_next_conduction_band_eV": 0.09, "hole_mass_mₑ": 1.9, "hole_masses_by_direction_mₑ": {"normal to the ab plane": 1.1, "along b": 3.2, "along a": 3.4}, "hole_density_of_states_mass_mₑ": 3.0, "effective_density_of_valence_states_at_300_K_per_cm3": 1.3e+20, "valence_top_at": "Γ", "distance_to_the_next_valence_band_eV": 0.0}, "structure": {"cell": {"a": 6.755, "b": 11.667, "c": 12.876, "beta": 100.05}, "sites": [["Li", "4e", 0, 0.586, 0.25], ["Li", "8f", 0.243, 0.4191, 0.4998], ["Lu", "4c", 0.25, 0.25, 0], ["Br", "8f", 0.1238, 0.2542, 0.6219], ["Br", "8f", 0.1244, 0.4168, 0.1232], ["Br", "8f", 0.1314, 0.0812, 0.1227]], "relaxed_in": "r²SCAN+rVV10", "starting_structure": "a guess, made by putting other elements into another crystal's structure, and relaxing or resizing it with learned potentials"}, "ground_state": {"method": "r²SCAN+rVV10", "program": "dft", "energy_above_hull_meV_per_atom": 3, "magnetic_order": "none"}, "run_times": {"this_property": ["r²SCAN+rVV10 single point with band energies, 6 runs (20 atoms, 24 k-points): from 10 s (bands at 34 k-points) to 33 s (bands at 259 k-points) on 16 vCPUs (Intel Xeon), summing to 2.6 min.", "BoltzTraP2, band interpolation and Boltzmann transport (20 atoms, 15 bands, 534 irreducible k-points): 22 s on 4 vCPUs (AMD EPYC).", "Together these used 43 vCPU-minutes."]}}